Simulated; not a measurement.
{"formula": "Zn4P6N12Te", "space_group": "I-43m", "property": "dielectric response", "method": {"name": "r²SCAN perturbation theory, at 0 K", "program": "dft", "known_error": "In our tests against measurements, in r²SCAN, electronic permittivities of main-group and closed-shell compounds were typically 4% too high (65 crystals), and static ones under 20 were 4% off (85, mostly measured at room temperature)."}, "notes": ["The indices and the reflectance, at normal incidence, hold well below the gap and above the vibrations, and the polarisability is by Clausius and Mossotti's relation.", "Tensors have x along a and y in the plane of a and b, and a Born tensor is that of the atom at its site's listed position, with a row for each direction of the field.", "The listed frequencies are harmonic, at Γ and transverse, with each degenerate set given once. Stability away from Γ wasn't calculated.", "The static permittivity is for a cell that keeps its shape, so it leaves out any part from a piezoelectric strain.", "The values leave out spin–orbit coupling.", "The remaining notes are on the crystal's structure and ground state.", "The gap in r²SCAN is typically 20 to 30% too narrow, by our tests.", "With spin–orbit coupling a gap in r²SCAN is usually too narrow, so it needn't be nearer the real one than the gap without."], "structure": {"cell": {"a": 8.3}, "sites": [["Zn", "8c", 0.1804, 0.1804, 0.1804], ["P", "12d", 0.25, 0.5, 0], ["N", "24g", 0.1423, 0.1423, 0.4172], ["Te", "2a", 0, 0, 0]], "relaxed_in": "r²SCAN", "starting_structure": "a guess, made by putting other elements into another crystal's structure, and relaxing or resizing it with learned potentials"}, "values": {"static_permittivity": 8.37, "electronic_permittivity": 4.44, "ionic_permittivity": 3.93, "refractive_index": 2.11, "principal_refractive_indices": [2.106, 2.106, 2.106], "birefringence": 0.0, "reflectance_below_the_gap": 0.127, "electronic_polarisability_Å3_per_formula_unit": 36.4, "static_permittivity_tensor": [[8.37, 0, 0], [0, 8.37, 0], [0, 0, 8.37]], "electronic_permittivity_tensor": [[4.44, 0, 0], [0, 4.44, 0], [0, 0, 4.44]], "born_charges_e": [{"site": "Zn", "mean": 2.09, "tensor": [[2.09, 0.14, 0.14], [0.14, 2.09, 0.14], [0.14, 0.14, 2.09]]}, {"site": "P", "mean": 3.97, "tensor": [[4.3, 0, 0], [0, 3.81, 0.11], [0, -0.11, 3.81]]}, {"site": "N", "mean": -2.6, "tensor": [[-2.67, 1.05, 0.11], [1.05, -2.67, 0.11], [0.1, 0.1, -2.46]]}, {"site": "Te", "mean": -1.03}], "infrared_active_frequencies_cm-1": [100, 187, 202, 286, 436, 555, 589, 838, 884, 1026], "permittivity_that_each_adds": [0.09, 0.58, 0.6, 0.1, 0.23, 0.59, 0.3, 0.48, 0.2, 0.76], "other_optical_frequencies_cm-1": [156, 181, 182, 268, 289, 381, 397, 404, 509, 661, 717, 726, 750, 972, 1041, 1123, 1144], "highest_polar_longitudinal_frequency_cm-1": 1142}, "ground_state": {"method": "r²SCAN", "program": "dft", "energy_above_hull_meV_per_atom": 0, "magnetic_order": "none"}, "notes_on_the_results": {"notes": ["Of the 3.93 that the ions add to the mean permittivity, 0.76 comes from the vibration at 1026 cm⁻¹ (kinetic energy 83% N and 17% P), 0.60 from that at 202 cm⁻¹ (45% Zn, 34% N and 20% P) and 0.59 from that at 555 cm⁻¹ (50% P and 49% N). The lowest vibration that adds 0.1 or more is at 187 cm⁻¹ (58% Zn and 39% Te), and adds 0.58. The polar vibrations' mean frequency, weighted by what each adds and taken over inverse squares, is 317 cm⁻¹. That leaves out those under 187 cm⁻¹, which together add only 0.09.", "The lowest optical vibration's kinetic energy is 44% Zn and 41% Te, and the highest one's 84% N and 15% P."]}, "run_times": {"this_property": ["r²SCAN DFPT Γ-point phonons, permittivity and Born charges with their ground state (23 atoms, 32 k-points, further k-points of its own for the field's response): 34 s on 16 vCPUs (AMD EPYC)."]}}